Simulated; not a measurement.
{"formula": "SrScZn4", "space_group": "P6/mmm", "property": "Bader charges", "method": {"name": "r²SCAN, with Bader's analysis of the density", "program": "our DFT code", "known_error": "In our tests on over 100 crystals, our DFT code's and VASP's mean charges of an element differed by 0.01 e in the median, and by about 0.3 e at most, in perchlorates, where our DFT code's match a calculation with all the electrons."}, "notes": ["A Bader charge is not an oxidation state: in a salt it's usually smaller, and in an alloy it also counts how the atoms share the space.", "Our own script averages the atoms' charges, and gives any maximum of the density on a bond between two like atoms of a non-metal or metalloid to those atoms.", "Electrons between the atoms, as in an electride, count as an atom's unless the density has a maximum there."], "values": {"mean_charges_e": {"Sr": 1.39, "Sc": 1.5, "Zn": -0.72}, "mean_basin_volumes_Å3": {"Sr": 21.4, "Sc": 11.9, "Zn": 22.9}}, "structure": {"cell": {"a": 4.418, "c": 7.388}, "sites": [["Sr", "1a", 0, 0, 0], ["Sc", "1b", 0, 0, 0.5], ["Zn", "4h", "1/3", "2/3", 0.3145]], "relaxed_in": "r²SCAN", "starting_structure": "a guess, made by putting other elements into another crystal's structure, and relaxing or resizing it with learned potentials"}, "ground_state": {"method": "r²SCAN", "program": "our DFT code", "energy_above_hull_meV_per_atom": 0, "magnetic_order": "none"}, "run_times": {"this_property": ["Our DFT code, r²SCAN single point with Bader charges (6 atoms, 847 k-points): 11 s on 4 vCPUs (AMD EPYC)."]}}